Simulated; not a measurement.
{"material": "amorphous Si₅₃Mg₃₀Sc₁₇ oxide", "family": "silicate, aluminate and oxynitride glasses", "design": {"Al": 0, "Mg": 30, "Sr": 0, "La": 0, "Y": 0, "Sc": 17, "Ta": 0, "Ti": 0, "nitrogen": 0}, "nominal_atomic_percent": {"Si": 20.27, "Mg": 11.47, "Sc": 6.5, "O": 61.76}, "method": "One small cell of this glass, which a learned potential quenched from the melt. r²SCAN in the DFT code relaxed the atoms without spin, in a cell whose volume the potential had set, and HSE06 was run on the result. A gap lies between a cell's highest filled and lowest empty levels at Γ, so tail and defect states count. The formation energy is from the elements' crystals and O₂ and N₂ molecules, with no correction. The quench is many orders of magnitude faster than any real melt's, and the glass has no hydrogen or pores, so a deposited film may be denser or lighter. This composition may crystallise or unmix when it is really melted.", "check_against_measurements": "None of these values has been checked against measurements.", "atoms_in_the_cell": {"Mg": 9, "O": 50, "Sc": 6, "Si": 16}, "shows_crystalline_order": false, "formation_energy_ev_per_atom": -3.058, "r2scan_gap_ev": 4.38, "hse06_gap_ev": 5.612, "relaxation": {"converged": true, "steps": 8, "energy_change_ev": -0.107, "largest_force_left_ev_per_angstrom": 0.057}, "structure_from_the_learned_potential": {"cubic_cell_side_angstrom": 10.161, "positions_angstrom": {"Mg": [[9.792, 7.278, 6.332], [3.796, 1.08, 1.879], [5.569, 8.259, 1.025], [6.517, 2.231, 3.287], [9.212, 2.546, 3.329], [2.269, 6.981, 8.509], [4.479, 7.572, 4.48], [0.326, 0.043, 0.456], [4.704, 4.732, 6.692]], "O": [[8.12, 9.064, 4.064], [0.175, 3.673, 0.46], [3.519, 6.072, 0.045], [8.746, 5.998, 1.516], [4.102, 5.665, 2.63], [6.67, 5.136, 3.038], [0.655, 6.129, 9.479], [1.722, 1.508, 1.183], [2.817, 5.258, 7.17], [8.347, 2.261, 7.082], [6.195, 6.389, 0.763], [1.54, 0.427, 6.131], [1.194, 8.123, 7.188], [9.978, 0.837, 3.944], [9.119, 8.617, 9.955], [8.195, 7.198, 7.735], [5.229, 0.746, 7.477], [0.335, 8.585, 4.874], [4.112, 9.6, 0.751], [7.449, 1.69, 9.51], [8.064, 2.096, 1.911], [5.612, 1.833, 1.456], [4.951, 5.742, 5.024], [6.033, 5.571, 8.106], [6.857, 4.029, 0.657], [5.675, 8.506, 3.066], [6.131, 0.673, 4.401], [5.979, 8.509, 5.621], [1.329, 3.133, 5.881], [4.771, 3.027, 9.14], [8.591, 4.848, 8.938], [2.666, 3.992, 1.289], [1.655, 6.467, 1.965], [10.024, 1.163, 8.834], [10.093, 9.034, 2.21], [6.48, 8.52, 9.268], [7.882, 4.845, 6.439], [7.873, 2.957, 4.574], [0.34, 5.578, 6.125], [1.677, 8.892, 10.027], [3.077, 8.557, 5.281], [0.829, 3.853, 8.152], [8.096, 9.86, 7.818], [3.353, 1.254, 3.847], [4.951, 3.334, 3.881], [3.029, 0.864, 8.936], [5.91, 3.151, 6.33], [3.749, 8.475, 8.488], [0.829, 3.168, 3.002], [3.407, 2.413, 6.987]], "Sc": [[5.45, 8.952, 7.531], [4.655, 1.767, 5.342], [1.423, 1.807, 7.601], [1.572, 1.787, 4.403], [5.144, 4.922, 9.8], [0.092, 7.278, 1.023]], "Si": [[1.669, 8.959, 5.891], [7.648, 5.598, 7.841], [3.119, 9.465, 9.647], [7.257, 5.453, 1.539], [9.665, 9.433, 3.702], [8.03, 8.533, 8.812], [7.511, 3.272, 6.091], [6.514, 9.258, 4.249], [1.33, 3.06, 1.458], [1.399, 4.574, 6.692], [8.475, 1.234, 8.325], [5.157, 4.914, 3.656], [0.007, 4.668, 9.342], [4.26, 1.811, 8.242], [2.9, 5.615, 1.494], [6.975, 2.35, 0.753]]}}, "structure_relaxed_by_dft": {"cubic_cell_side_angstrom": 10.161, "positions_angstrom": {"Mg": [[9.818, 7.295, 6.354], [3.763, 1.112, 1.851], [5.595, 8.274, 1.041], [6.516, 2.241, 3.263], [9.211, 2.596, 3.323], [2.236, 7.021, 8.554], [4.446, 7.597, 4.5], [0.374, 0.005, 0.44], [4.696, 4.747, 6.684]], "O": [[8.098, 9.097, 4.023], [0.15, 3.646, 0.468], [3.507, 6.061, 0.029], [8.731, 5.963, 1.548], [4.112, 5.618, 2.583], [6.658, 5.078, 3.028], [0.667, 6.109, 9.519], [1.708, 1.487, 1.173], [2.826, 5.274, 7.167], [8.333, 2.255, 7.094], [6.176, 6.388, 0.785], [1.503, 0.449, 6.122], [1.202, 8.145, 7.202], [9.971, 0.853, 3.907], [9.165, 8.591, 9.956], [8.229, 7.195, 7.738], [5.285, 0.74, 7.543], [0.309, 8.606, 4.893], [4.143, 9.618, 0.737], [7.463, 1.665, 9.53], [8.038, 2.118, 1.929], [5.593, 1.849, 1.442], [4.924, 5.749, 5.001], [6.059, 5.591, 8.118], [6.843, 4.033, 0.631], [5.66, 8.491, 3.077], [6.09, 0.674, 4.372], [5.976, 8.53, 5.63], [1.348, 3.158, 5.9], [4.749, 3.069, 9.098], [8.611, 4.842, 8.926], [2.656, 3.963, 1.256], [1.653, 6.428, 1.982], [10.023, 1.141, 8.827], [10.1, 9.013, 2.212], [6.518, 8.511, 9.302], [7.868, 4.838, 6.438], [7.859, 2.946, 4.588], [0.337, 5.59, 6.174], [1.729, 8.868, 9.989], [3.05, 8.602, 5.27], [0.859, 3.848, 8.174], [8.088, 9.84, 7.827], [3.306, 1.282, 3.83], [4.942, 3.324, 3.883], [3.043, 0.881, 8.928], [5.894, 3.155, 6.345], [3.795, 8.492, 8.468], [0.838, 3.175, 2.989], [3.432, 2.357, 6.942]], "Sc": [[5.51, 8.972, 7.553], [4.634, 1.777, 5.293], [1.425, 1.805, 7.585], [1.548, 1.802, 4.405], [5.146, 4.943, 9.802], [0.078, 7.228, 1.088]], "Si": [[1.654, 8.981, 5.9], [7.671, 5.598, 7.84], [3.161, 9.475, 9.625], [7.235, 5.438, 1.544], [9.658, 9.446, 3.699], [8.065, 8.521, 8.832], [7.49, 3.269, 6.099], [6.496, 9.26, 4.247], [1.326, 3.038, 1.448], [1.407, 4.594, 6.723], [8.473, 1.221, 8.327], [5.144, 4.904, 3.648], [0.023, 4.648, 9.357], [4.282, 1.818, 8.226], [2.888, 5.583, 1.476], [6.964, 2.351, 0.752]]}}, "run_times": ["a learned potential's quench at 7 K/ps in LAMMPS, 4 melts to a run, 4 runs (400 atoms): 4,055 to 4,276 s each on 4 vCPUs (AMD EPYC).", "a learned potential's quench of 6 small cells in LAMMPS (81 atoms): 351 s on 4 vCPUs (AMD EPYC).", "r²SCAN relaxation, 6 runs (76 to 81 atoms): 28 to 47 s each on 16 vCPUs (Intel Xeon).", "r²SCAN single point, 6 runs (76 to 81 atoms): 7 to 19 s each on 16 vCPUs (Intel Xeon).", "HSE06 single point, 6 runs (76 to 81 atoms): 15 to 30 s each on 16 vCPUs (Intel Xeon)."]}